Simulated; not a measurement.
{"formula": "LiZn5F12", "space_group": "Cmmm", "property": "magnetic ground state among collinear orders", "method": {"name": "r²SCAN", "program": "dft", "known_error": "On oxides and halides that come out as metals without a U in our tests, it told rightly whether a magnet has a net moment or is an antiferromagnet in 25 of 44, and gave moments to 32 of 38 that have no magnetic order. Its competing phases and elements may have used any of our builds. Put on one zero, their energies agreed within 0.13 meV per atom in nine of ten, but about one magnetic run in fifty ended in another state."}, "notes": ["The moments are spins alone, and a site's is that within a sphere whose radius is about 0.4 of its atom's shortest bond.", "A label such as Zn1 counts that element's sites, in the structure's order.", "Without a U, r²SCAN can turn an insulating oxide or halide with moments into a metal.", "r²SCAN can give a metal moments that are too large, or that the real one lacks, and can choose the wrong order."], "caution": "Some of these results are doubtful; see the notes after them.", "values": {"magnetic_order": "ferromagnetic", "kind_of_order_is_decided_in_this_method": false, "net_moment_μB_per_formula_unit": 1.0, "magnetisation_T": 0.058, "site_moments_μB": {"Zn1": 0.04, "Zn2": 0.07, "Zn3": 0.11, "F1": 0.04, "F2": 0.05, "F4": 0.09}, "spin_polarisation_at_fermi_level_percent": -96, "whole_band_gap_of_the_insulating_spin_eV": 5.24, "list_of_orders": [{"order": "parallel spins", "energy_meV_per_magnetic_atom": 0}, {"order": "no moments", "energy_meV_per_magnetic_atom": 10.8}]}, "structure": {"cell": {"a": 6.53, "b": 6.624, "c": 9.279}, "sites": [["Li", "2a", 0, 0, 0], ["Zn", "2c", 0.5, 0, 0.5], ["Zn", "4k", 0, 0, 0.3276], ["Zn", "4l", 0, 0.5, 0.1606], ["F", "4h", 0.1938, 0, 0.5], ["F", "4i", 0, 0.3014, 0], ["F", "8n", 0, 0.3036, 0.3338], ["F", "8o", 0.2025, 0, 0.1714]], "relaxed_in": "r²SCAN", "starting_structure": "a guess, made by putting other elements into another crystal's structure, and relaxing or resizing it with learned potentials"}, "ground_state": {"method": "r²SCAN", "program": "dft", "energy_above_hull_meV_per_atom": 0}, "notes_on_the_results": {"notes": ["By their coarse meshes of k-points, the list's energies can be several meV off.", "The polarisation is averaged over about 0.1 eV, and is negative since it favours the minority spin.", "The magnetic order is undecided, since a rougher run with opposed spins, which are slight within the atomic spheres, ended near or below parallel spins and wasn't followed up. The values are for the lowest of the other states.", "No state is clearly lower than this one, of those found from seven collinear starts. The list's distances and energies, per magnetic atom, are from rougher runs with fewer k-points, on the structure relaxed from parallel spins. With the full k-points, and relaxed only where that promised a gain, the best other state lies 10.6 meV per magnetic atom higher. One rougher run, whose opposed spins are slight within the atomic spheres, ended 0.1 meV per magnetic atom below parallel spins, and isn't counted among the other states. So parallel spins may lead by less or not at all. The atoms that count as magnetic here are 4/5 of the Zn.", "The ground state's Fermi level lies about 0.2 eV below a gap of about 4.9 eV, with 1 hole between them for every 18 atoms. It is a half-metal, with its gap in the majority spin."]}}